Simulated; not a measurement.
{"series": "Pairs of Ga on a site of As with a defect between the sites in zinc-blende GaAs, at the charge 0", "what_changes": "the partner", "about": "These values are gathered from the members' own records, and the series may have further members that aren't given here. A pair of members is compared in the methods that have both. The methods disagree on it if two put it in opposite orders, each by more than any stated margin, and it's otherwise too close to tell if one is within that margin. Signs are counted likewise. A percentage is null where the mean size is within the margin. Agreement between methods doesn't show that they're right.", "quantities": [{"quantity": "the relaxation volume, in Å³", "methods_and_checks": ["Plane-wave PAW DFT, from supercells' stresses, with each method on its own lattice. Against measurements, and as a share of their mean size, HSE06 missed the volumes of 12 dopants in Si, Ge, GaAs and diamond by 20% on average, the pressure shifts of 16 levels in Si, Ge, GaAs and InP by 19%, and the traceless dipoles of 6 defects in Si and diamond by 26%, with every clear sign right. Most of those levels' shifts are largely the band's own. No other host was checked, and so no oxide or nitride."], "members": [{"member": "an interstitial H", "HSE06": 12.1, "DD-r²SCAN": 11.4, "r²SCAN": 11.4}, {"member": "an interstitial Li", "HSE06": 11.7, "DD-r²SCAN": 11.1, "r²SCAN": 10.9}], "agreement": {"margin": 0.7, "all methods": {"on_each_member's_sign": {"agree": 2, "disagree": 0}, "on_each_pair's_order": {"agree": 0, "disagree": 0, "too_close_to_tell": 1}}, "DD-r²SCAN against HSE06": {"on_each_member's_sign": {"agree": 2, "disagree": 0}, "on_each_pair's_order": {"agree": 0, "disagree": 0, "too_close_to_tell": 1}, "mean_difference": -0.65, "mean_absolute_difference_as_percent_of_the_mean_size": 5.5, "mean_absolute_difference_in_changes_between_members_as_percent_of_their_mean_size": null}, "r²SCAN against HSE06": {"on_each_member's_sign": {"agree": 2, "disagree": 0}, "on_each_pair's_order": {"agree": 0, "disagree": 0, "too_close_to_tell": 1}, "mean_difference": -0.75, "mean_absolute_difference_as_percent_of_the_mean_size": 6.3, "mean_absolute_difference_in_changes_between_members_as_percent_of_their_mean_size": null}}}]}